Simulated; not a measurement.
{"series": "Wet etching by H₃PO₄ with H₃O⁺, with 3 further water molecules: Si–NHSiH₃, with OH or F on the centre", "what_changes": "the number of F groups on the centre", "about": "These values are gathered from the members' own records, and the series may have further members that aren't given here. A pair of members is compared in the methods that have both. The methods disagree on it if two put it in opposite orders, each by more than any stated margin, and it's otherwise too close to tell if one is within that margin. Signs are counted likewise. A percentage is null where the mean size is within the margin. Agreement between methods doesn't show that they're right.", "quantities": [{"quantity": "the free-energy barrier at 25 °C, in kJ/mol, as the largest rise from the separate reactants, their complex or an intermediate", "methods_and_checks": ["Each cluster is a free molecule, whose name gives the bond that breaks after a dash, or as atoms 1 and 2 of its SMILES, and one step's rate isn't a film's etch rate. The functionals' values are def2-TZVPD single points by PySCF 2.15.1, in SMD water unless another continuum is named, on B3LYP-D4's structures, which a learned potential proposed, and with B3LYP-D4's vibrations. Any CCSD(T) is Psi4 1.11's DLPNO, with MP2's correction to the basis limit and ωB97M-V's solvation. The separate reactants are the cluster alone, and the etchant with its waters, each at 1 mol/L but for water, which is pure. Every method's barrier is along the path whose top is the lowest found by ωB97M-V, though it may start from a minimum beside that path, and every method's highest free energy is on that same path, which needn't be the lowest by the other methods. These calculations missed their check against measurements. ωB97M-V's barriers are 13 kJ/mol (17%) off on average for molecules in water, and order 49 of 53 clearly different pairs rightly, but its differences are about as far off as the measured ones are large. Against films' etch rates it's 27 kJ/mol (30%) off for Si, Ge and their compounds, and 44 (54%) too low for metals' oxides. It orders only 24 of 35 clear pairs of films rightly, and wrongly makes nitride faster than silica in dilute HF, and Ge slower than Si in H₂O₂.", "The etchant's parts start together, and the cost of bringing them together from a dilute bath is left out."], "members": [{"member": "Si(OH)₃–NHSiH₃", "note": "Associative. Its zero leaves out the coming together of H₃PO₄ and H₃O⁺ from a dilute bath, whose free energy is +10 kJ/mol by ωB97M-V at 1 mol/L, from three waters round each.", "ωB97M-V": 45.9, "PBE0-D3(BJ)": 40.6, "r²SCAN-D4": 39.7, "LC-ωPBE-D3(BJ)": 48.6, "ωB97M-V in C-PCM": 54.5}, {"member": "Si(OH)₂F–NHSiH₃", "note": "Associative. Its zero leaves out the coming together of H₃PO₄ and H₃O⁺ from a dilute bath, whose free energy is +10 kJ/mol by ωB97M-V at 1 mol/L, from three waters round each.", "ωB97M-V": 33.9, "PBE0-D3(BJ)": 32.0, "r²SCAN-D4": 32.5, "LC-ωPBE-D3(BJ)": 35.4, "ωB97M-V in C-PCM": 39.9}, {"member": "Si(OH)F₂–NHSiH₃", "note": "Associative. Its zero leaves out the coming together of H₃PO₄ and H₃O⁺ from a dilute bath, whose free energy is +10 kJ/mol by ωB97M-V at 1 mol/L, from three waters round each. Its record lists a doubt.", "ωB97M-V": 57.0, "PBE0-D3(BJ)": 58.3, "r²SCAN-D4": 55.0, "LC-ωPBE-D3(BJ)": 64.1}, {"member": "SiF₃–NHSiH₃", "note": "Associative. Its zero leaves out the coming together of H₃PO₄ and H₃O⁺ from a dilute bath, whose free energy is +10 kJ/mol by ωB97M-V at 1 mol/L, from three waters round each.", "ωB97M-V": 53.8, "PBE0-D3(BJ)": 54.6, "r²SCAN-D4": 53.1, "LC-ωPBE-D3(BJ)": 59.1, "ωB97M-V in C-PCM": 71.5}]}, {"quantity": "the path's highest free energy above the separate reactants at 25 °C, in kJ/mol", "methods_and_checks": ["Each cluster is a free molecule, whose name gives the bond that breaks after a dash, or as atoms 1 and 2 of its SMILES, and one step's rate isn't a film's etch rate. The functionals' values are def2-TZVPD single points by PySCF 2.15.1, in SMD water unless another continuum is named, on B3LYP-D4's structures, which a learned potential proposed, and with B3LYP-D4's vibrations. Any CCSD(T) is Psi4 1.11's DLPNO, with MP2's correction to the basis limit and ωB97M-V's solvation. The separate reactants are the cluster alone, and the etchant with its waters, each at 1 mol/L but for water, which is pure. Every method's barrier is along the path whose top is the lowest found by ωB97M-V, though it may start from a minimum beside that path, and every method's highest free energy is on that same path, which needn't be the lowest by the other methods. These calculations missed their check against measurements. ωB97M-V's barriers are 13 kJ/mol (17%) off on average for molecules in water, and order 49 of 53 clearly different pairs rightly, but its differences are about as far off as the measured ones are large. Against films' etch rates it's 27 kJ/mol (30%) off for Si, Ge and their compounds, and 44 (54%) too low for metals' oxides. It orders only 24 of 35 clear pairs of films rightly, and wrongly makes nitride faster than silica in dilute HF, and Ge slower than Si in H₂O₂.", "The etchant's parts start together, and the cost of bringing them together from a dilute bath is left out."], "members": [{"member": "Si(OH)₃–NHSiH₃", "ωB97M-V": 45.9, "PBE0-D3(BJ)": 40.6, "r²SCAN-D4": 39.7, "LC-ωPBE-D3(BJ)": 48.6, "ωB97M-V in C-PCM": 54.5}, {"member": "Si(OH)₂F–NHSiH₃", "ωB97M-V": 33.9, "PBE0-D3(BJ)": 32.0, "r²SCAN-D4": 32.5, "LC-ωPBE-D3(BJ)": 35.4, "ωB97M-V in C-PCM": 39.9}, {"member": "Si(OH)F₂–NHSiH₃", "ωB97M-V": 57.0, "PBE0-D3(BJ)": 58.3, "r²SCAN-D4": 55.0, "LC-ωPBE-D3(BJ)": 64.1}, {"member": "SiF₃–NHSiH₃", "ωB97M-V": 46.0, "PBE0-D3(BJ)": 42.3, "r²SCAN-D4": 40.0, "LC-ωPBE-D3(BJ)": 45.4, "ωB97M-V in C-PCM": 71.5}]}]}